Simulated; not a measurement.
{"material": "amorphous Si₆₂Al₃₈ oxide", "family": "silicate, aluminate and oxynitride glasses", "design": {"Al": 38, "Mg": 0, "Sr": 0, "La": 0, "Y": 0, "Sc": 0, "Ta": 0, "Ti": 0, "nitrogen": 0}, "nominal_atomic_percent": {"Si": 22.06, "Al": 13.52, "O": 64.41}, "method": "One small cell of this glass, which a learned potential quenched from the melt. r²SCAN in the DFT code relaxed the atoms without spin, in a cell whose volume the potential had set, and HSE06 was run on the result. A gap lies between a cell's highest filled and lowest empty levels at Γ, so tail and defect states count. The formation energy is from the elements' crystals and O₂ and N₂ molecules, with no correction. The quench is many orders of magnitude faster than any real melt's, and the glass has no hydrogen or pores, so a deposited film may be denser or lighter. This composition may crystallise or unmix when it is really melted.", "check_against_measurements": "None of these values has been checked against measurements.", "atoms_in_the_cell": {"Al": 10, "O": 49, "Si": 17}, "shows_crystalline_order": false, "formation_energy_ev_per_atom": -2.986, "r2scan_gap_ev": 4.845, "hse06_gap_ev": 5.948, "relaxation": {"converged": true, "steps": 6, "energy_change_ev": -0.058, "largest_force_left_ev_per_angstrom": 0.017}, "structure_from_the_learned_potential": {"cubic_cell_side_angstrom": 10.233, "positions_angstrom": {"Al": [[4.033, 1.143, 5.302], [8.695, 6.254, 9.611], [10.068, 8.962, 7.418], [8.676, 0.988, 6.64], [7.173, 1.388, 0.77], [5.256, 3.765, 5.512], [4.458, 0.614, 2.252], [9.639, 4.174, 6.86], [8.379, 3.24, 9.089], [2.009, 3.707, 5.044]], "O": [[3.813, 7.266, 2.059], [8.391, 9.768, 7.643], [0.567, 0.099, 3.805], [7.691, 0.972, 5.216], [3.659, 2.932, 5.305], [5.082, 0.366, 6.404], [9.132, 3.097, 3.184], [4.449, 1.334, 8.633], [7.643, 5.303, 0.408], [0.456, 1.484, 1.669], [9.042, 2.523, 7.518], [7.911, 7.664, 8.977], [5.332, 9.399, 2.1], [8.666, 2.623, 0.533], [2.757, 0.358, 2.294], [4.979, 5.349, 5.022], [3.523, 9.062, 8.102], [7.713, 10.169, 10.223], [2.559, 5.461, 0.91], [4.571, 3.691, 9.627], [0.528, 9.154, 1.499], [0.056, 0.18, 6.344], [0.572, 3.985, 1.324], [5.63, 3.353, 7.146], [8.704, 4.473, 5.454], [2.701, 6.743, 5.325], [5.971, 9.36, 8.541], [0.339, 7.505, 6.571], [10.069, 6.907, 0.188], [2.238, 7.963, 0.103], [7.684, 5.22, 3.093], [9.032, 4.818, 8.465], [6.679, 3.147, 4.379], [5.55, 4.446, 1.745], [4.78, 7.141, 6.897], [0.916, 2.373, 5.294], [6.348, 7.02, 2.023], [2.421, 6.587, 7.887], [4.341, 6.871, 9.599], [0.366, 9.126, 9.029], [6.807, 2.422, 9.276], [1.095, 4.851, 6.318], [4.98, 7.833, 4.275], [1.961, 4.493, 3.506], [3.199, 3.157, 1.656], [5.299, 1.818, 1.161], [5.152, 1.151, 3.886], [2.57, 0.299, 5.416], [7.388, 1.242, 2.525]], "Si": [[4.362, 6.782, 5.356], [8.128, 4.032, 4.048], [4.649, 3.346, 0.977], [7.506, 9.208, 8.963], [5.157, 7.919, 2.642], [5.333, 2.707, 8.575], [1.587, 6.481, 6.502], [6.816, 1.462, 3.98], [0.659, 8.276, 0.129], [1.07, 0.759, 5.176], [3.795, 7.444, 8.163], [4.736, 10.133, 7.889], [1.155, 0.17, 2.285], [3.261, 6.863, 0.615], [6.807, 5.509, 1.756], [2.054, 4.314, 1.92], [9.801, 2.798, 1.725]]}}, "structure_relaxed_by_dft": {"cubic_cell_side_angstrom": 10.233, "positions_angstrom": {"Al": [[4.03, 1.127, 5.315], [8.716, 6.264, 9.631], [10.047, 8.95, 7.412], [8.679, 0.993, 6.644], [7.185, 1.376, 0.772], [5.243, 3.776, 5.512], [4.461, 0.594, 2.249], [9.64, 4.17, 6.864], [8.394, 3.254, 9.11], [1.999, 3.707, 5.027]], "O": [[3.797, 7.275, 2.06], [8.372, 9.775, 7.634], [0.563, 0.078, 3.811], [7.697, 1.002, 5.221], [3.656, 2.925, 5.315], [5.085, 0.335, 6.399], [9.138, 3.113, 3.199], [4.483, 1.319, 8.634], [7.655, 5.297, 0.407], [0.492, 1.513, 1.712], [9.049, 2.53, 7.528], [7.942, 7.66, 8.96], [5.358, 9.39, 2.103], [8.681, 2.618, 0.551], [2.762, 0.341, 2.313], [4.975, 5.357, 5.003], [3.507, 9.066, 8.087], [7.713, 10.157, 10.223], [2.558, 5.47, 0.884], [4.597, 3.68, 9.618], [0.508, 9.184, 1.477], [0.05, 0.183, 6.343], [0.564, 4.006, 1.324], [5.643, 3.341, 7.139], [8.686, 4.466, 5.469], [2.694, 6.722, 5.329], [5.954, 9.318, 8.555], [0.315, 7.481, 6.576], [10.088, 6.914, 0.198], [2.245, 8.005, 0.099], [7.679, 5.231, 3.097], [9.059, 4.821, 8.478], [6.669, 3.162, 4.37], [5.571, 4.416, 1.732], [4.76, 7.144, 6.893], [0.903, 2.372, 5.269], [6.336, 7.013, 2.001], [2.403, 6.604, 7.891], [4.332, 6.881, 9.598], [0.348, 9.127, 9.014], [6.83, 2.414, 9.267], [1.092, 4.848, 6.318], [4.962, 7.844, 4.271], [1.966, 4.494, 3.496], [3.195, 3.165, 1.645], [5.296, 1.802, 1.153], [5.155, 1.146, 3.894], [2.561, 0.299, 5.441], [7.396, 1.242, 2.531]], "Si": [[4.356, 6.79, 5.351], [8.126, 4.047, 4.05], [4.647, 3.332, 0.967], [7.503, 9.197, 8.958], [5.153, 7.911, 2.642], [5.35, 2.692, 8.57], [1.579, 6.487, 6.503], [6.811, 1.478, 3.979], [0.658, 8.298, 0.121], [1.065, 0.754, 5.176], [3.78, 7.45, 8.166], [4.738, 10.114, 7.889], [1.154, 0.164, 2.3], [3.252, 6.89, 0.607], [6.805, 5.501, 1.755], [2.053, 4.331, 1.901], [9.812, 2.803, 1.748]]}}, "run_times": ["a learned potential's quench at 7 K/ps in LAMMPS, 4 melts to a run, 4 runs (399 atoms): 2,968 to 4,269 s each on 4 vCPUs (AMD EPYC, Intel Xeon).", "a learned potential's quench of 6 small cells in LAMMPS (79 atoms): 224 s on 4 vCPUs (AMD EPYC).", "r²SCAN relaxation, 6 runs (76 to 84 atoms): 34 to 65 s each on 16 vCPUs (AMD EPYC, Intel Xeon).", "r²SCAN single point, 6 runs (76 to 84 atoms): 4 to 8 s each on 16 vCPUs (AMD EPYC).", "HSE06 single point, 6 runs (76 to 84 atoms): 15 to 19 s each on 16 vCPUs (AMD EPYC)."]}